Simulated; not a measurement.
{"series": "Adsorption of the radicals CH3, NH2, OH and F on TiN(111), with a full layer of O in the places of the next N, and H on one O in three", "what_changes": "the element", "about": "These values are gathered from the members' own records, and the series may have further members that aren't given here. A pair of members is compared in the methods that have both. The methods disagree on it if two put it in opposite orders, each by more than any stated margin, and it's otherwise too close to tell if one is within that margin. Signs are counted likewise. A percentage is null where the mean size is within the margin. Agreement between methods doesn't show that they're right.", "quantities": [{"quantity": "adsorption energy, in eV", "methods_and_checks": ["Plane-wave PAW DFT, with one adsorbate in a periodic slab's cell. A learned potential proposed the poses, r²SCAN+rVV10 relaxed the best, and the other functionals took its lowest structure, which they relaxed again on metals and left as it was elsewhere, so another form may be lower in them. Each value is for the lowest structure found in which the adsorbate stays whole, counted from the clean slab and the free adsorbate, and is negative for binding. A member that reacted in every start, or in effect in its lowest structure, is missing. Reactions weren't searched for and no barrier was calculated, so a member with no remark on a lower product may be only metastable too. Members can also differ in their cell, as each one's coverage shows, and unlike surfaces in their slab's thickness and in how fully they're ended."], "members": [{"member": "NH2", "note": "1.1 per nm²; N bonded to the surface's Ti at 1.89 Å, with 3 Ti–N bonds of the slab opened; the search also met a lower product of a reaction, at -3.47 eV in r²SCAN+rVV10; its class is unchecked against measurements", "r²SCAN+rVV10": -2.04, "rev-vdW-DF2": -2.08, "vdW-DF2": -2.62, "RPBE": -2.04}, {"member": "OH", "note": "1.1 per nm²; O bonded to the surface's Ti at 1.81 Å, with 3 Ti–N bonds of the slab opened; the search also met a lower product of a reaction, at -3.80 eV in r²SCAN+rVV10; its class is unchecked against measurements", "r²SCAN+rVV10": -3.04, "rev-vdW-DF2": -3.09, "vdW-DF2": -3.63, "RPBE": -3.05}, {"member": "F", "note": "1.1 per nm²; F bonded to the surface's Ti at 1.77 Å, with 3 Ti–N bonds of the slab opened; its class is unchecked against measurements", "r²SCAN+rVV10": -4.32, "rev-vdW-DF2": -4.41, "vdW-DF2": -4.97, "RPBE": -4.39}], "agreement": {"margin": 0.05, "all methods": {"on_each_member's_sign": {"agree": 3, "disagree": 0}, "on_each_pair's_order": {"agree": 3, "disagree": 0}}, "rev-vdW-DF2 against r²SCAN+rVV10": {"on_each_member's_sign": {"agree": 3, "disagree": 0}, "on_each_pair's_order": {"agree": 3, "disagree": 0}, "mean_difference": -0.06, "mean_absolute_difference_as_percent_of_the_mean_size": 1.9, "mean_absolute_difference_in_changes_between_members_as_percent_of_their_mean_size": 2.2}, "vdW-DF2 against r²SCAN+rVV10": {"on_each_member's_sign": {"agree": 3, "disagree": 0}, "on_each_pair's_order": {"agree": 3, "disagree": 0}, "mean_difference": -0.607, "mean_absolute_difference_as_percent_of_the_mean_size": 19.4, "mean_absolute_difference_in_changes_between_members_as_percent_of_their_mean_size": 3.1}, "RPBE against r²SCAN+rVV10": {"on_each_member's_sign": {"agree": 3, "disagree": 0}, "on_each_pair's_order": {"agree": 3, "disagree": 0}, "mean_difference": -0.0267, "mean_absolute_difference_as_percent_of_the_mean_size": 0.9, "mean_absolute_difference_in_changes_between_members_as_percent_of_their_mean_size": 3.1}}}]}